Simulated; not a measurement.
{"material": "P-4m2 AlInAs₂(100) [zincblende (110)] on Pn-3m Cu₂O(110)", "family": "junctions of semiconductors and insulators", "design": {"substrate": "Cu2O", "film": "AlInAs2", "fit": 1}, "method": "One abrupt interface between two stoichiometric slabs in vacuum, at 0 K, with the film strained to the substrate. Indices are on the axes of each space group's standard setting. Each crystal was relaxed beforehand in r²SCAN+rVV10 in VASP. The learned potential PET-MAD ranked its faces and endings, and with D3 chose the arrangement, and but for magnetic metals and some other magnets set the film's thinning and inner displacements and each slab's far face, which DFT holds as they are. r²SCAN+rVV10 in our DFT code (PAW, 480 eV, dipole correction) relaxed up to 6 Å on each side of the interface, and the same atoms of each slab alone, for up to three pairs of endings. The values are those of the pair with the highest work of separation less the cost of its two cuts, which is the potential's less what the bare slabs gain in DFT. Band edges are those of the unstrained bulk crystals in HSE06, plus any spin–orbit shift from r²SCAN in VASP, lined up by the atoms' potentials in each slab's middle, and followed to the interface along any field there.", "check_against_measurements": {"summary": "The valence offsets were compared with published measurements on 103 pairs, whatever face was measured, and the conduction offsets on 40, many of them derived from measured gaps. They were 0.91 and 0.93 eV off (root mean square). Half of the valence offsets were within 0.38 eV, but 19 missed by over 1 eV, and the worst by 3.9 eV. Sorted afterwards, those with a face that is said to be made neutral by a partly filled plane, or with a warning of a field, did no better than predicting no change, and those with a gap of over 6 eV were about 1.2 eV off. The work and the dipole are unchecked. About a fifth of the library was added after this comparison: most of its magnets, ordered alloys and semimetals, every crystal of over 24 atoms, and those with Pr, Nd or a noble gas.", "properties": {"valence offset": {"bar": "missed, with a mean error in a change of 0.92 eV, against a bar of 0.35 and 1.76 for predicting no change", "least_change_taken_as_resolved": "0.95 eV"}, "conduction offset": {"bar": "missed, with a mean error in a change of 0.70 eV, against a bar of 0.35 and 1.42 for predicting no change", "least_change_taken_as_resolved": "0.95 eV"}}}, "warnings": ["Under this face, AlInAs₂'s ordered cell has planes with unlike shares of In and Al, where a random alloy's are alike. So its bare levels and the values belong to this ordering and ending, and needn't be the alloy's.", "AlInAs₂ is a small ordered cell, which stands for a crystal whose mixed atoms are usually disordered. Its gap and band edges may differ from a random one's by a few tenths of an eV.", "Nothing tests how far the two crystals would react in time, or whether this interface could be grown. Other faces, endings or oxygen contents can give very different values."], "caution": "Some of these results are doubtful; see the notes after them.", "substrate": {"formula": "Cu2O", "space_group": "Pn-3m", "lattice_lengths_A": [4.24, 4.24, 4.24], "face": "(110)", "cells_in_the_ending": 1, "outer_planes_before_relaxing": "Cu, Cu₂O₂ at 1.5 Å, Cu₂ at 3.0 Å (the cut goes through a plane of Cu₂, and leaves it partly filled, with Cu)", "on_the_relaxed_bare_face": "each element's outermost atom lies at a depth of 0.0 Å for Cu and 0.4 Å for O", "hse06_gap_eV": 1.95, "r2scan_rvv10_gap_without_spin_orbit_coupling_eV": 0.79, "spin_orbit_coupling_included": true, "bare_ionisation_energy_eV": 5.28, "bare_electron_affinity_eV": 3.33}, "film": {"formula": "AlInAs2", "space_group": "P-4m2", "lattice_lengths_A": [4.14, 4.14, 5.898], "face": "(100)", "cells_in_the_ending": 1, "outer_planes_before_relaxing": "AlAs, InAs at 2.1 Å", "on_the_relaxed_bare_face": "each element's outermost atom lies at a depth of 0.0 Å for As, 0.7 Å for Al and 2.2 Å for In", "note": "The lattice lengths are the unstrained crystal's, and the bare levels the strained film's.", "hse06_gap_eV": 1.4, "r2scan_rvv10_gap_without_spin_orbit_coupling_eV": 1.22, "spin_orbit_coupling_included": true, "bare_ionisation_energy_eV": 5.51, "bare_electron_affinity_eV": 4.11}, "fit": "1 cell of AlInAs₂(100) on 1 of Cu₂O(110), with [010] along [001], in 25.4 Å² and 72 atoms; the film is strained by +2.4% and +1.7% in the plane and −1.2% along its normal", "values": {"valence_offset_eV": 0.42, "conduction_offset_eV": -0.13, "work_of_separation_J_per_m2": 1.66, "shortest_distance_across_A": 1.75, "interface_dipole_eV": 0.65, "alignment": "between types I and II, as the two conduction edges are nearly level"}, "standard_errors": {}, "definitions": {"valence_offset_eV": "The film's valence edge less the substrate's.", "conduction_offset_eV": "The film's conduction edge less the substrate's.", "work_of_separation_J_per_m2": "The energy to part the interface into two relaxed slabs, with the film still strained.", "shortest_distance_across_A": "The shortest distance between an atom of the substrate and one of the film.", "interface_dipole_eV": "How far joining raises the film's levels against the substrate's, from where a common vacuum level puts them."}, "search": ["the learned potential PET-MAD, with D3's dispersion, relaxed 32 placings of 2 pairs of endings, and has a work of separation of 1.74 J/m² for this one", "Cu₂O ends, before relaxing and in one cell of its face, in Cu, Cu₂O₂ at 1.5 Å, Cu₂ at 3.0 Å (the cut goes through a plane of Cu₂, and leaves it partly filled, with Cu)", "AlInAs₂ ends, before relaxing and in one cell of its face, in AlAs, InAs at 2.1 Å", "AlInAs₂'s indices are on its ordered cell's axes, and its (100) is the (110) face of its parent zincblende"], "other_endings": ["in the same DFT with AlInAs₂ ending in InAs, AlAs at 2.1 Å, which ranks 0.47 J/m² behind: valence offset +0.13 eV, conduction offset −0.43 eV, dipole +0.24 eV and work of separation 1.19 J/m², with a bare ionisation energy of 5.40 eV for AlInAs₂ and In–O nearest across (its joined cell's furthest atom, of Cu, moved 0.57 Å; less sure, for a rearranged bare slab)"], "bonding": "shortest distance across 1.75 Å (Al–O, the film's atom first); contacts within 1.17 times their covalent radii and 0.7 Å of both atoms' shortest: Al–O 3.9 per nm² at 1.75 Å, As–Cu 11.8 per nm² at 2.38–2.93 Å", "structure": {"cell_A": [[4.24, 0.0, 0.0], [0.0, 5.996, 0.0], [0.0, 0.0, 60.48]], "symbols": "Cu Cu Cu O O Cu Cu Cu Cu O O Cu Cu Cu Cu O O Cu Cu Cu Cu O O Cu Cu Cu Cu O O Cu Cu Cu Cu O O Cu Cu Cu Cu O O Cu Cu Cu Cu O O Cu In As Al As In As Al As In As Al As In As Al As In As Al As In As Al As", "substrate_atoms": 48, "positions_from_the_learned_potential_A": [[1.82, 3.0, 7.13], [3.36, 4.6, 7.94], [3.36, 1.41, 7.94], [0.05, 3.0, 7.78], [2.24, 0.0, 7.81], [1.14, 0.0, 9.26], [0.92, 3.0, 9.44], [3.24, 1.52, 10.8], [3.24, 4.49, 10.79], [0.05, 0.01, 10.76], [2.15, 3.0, 10.82], [1.06, 3.0, 12.28], [1.06, 0.0, 12.28], [3.18, 4.5, 13.78], [3.18, 1.5, 13.78], [0.0, 3.0, 13.78], [2.12, 0.0, 13.78], [1.06, 0.0, 15.28], [1.06, 3.0, 15.28], [3.18, 1.5, 16.77], [3.18, 4.5, 16.77], [0.0, 0.0, 16.77], [2.12, 3.0, 16.77], [1.06, 3.0, 18.27], [1.06, 0.0, 18.27], [3.18, 4.5, 19.77], [3.18, 1.5, 19.77], [0.0, 3.0, 19.77], [2.12, 0.0, 19.77], [1.06, 0.0, 21.27], [1.06, 3.0, 21.27], [3.18, 1.5, 22.77], [3.18, 4.5, 22.77], [0.0, 0.0, 22.77], [2.12, 3.0, 22.77], [1.06, 3.0, 24.27], [1.06, 0.0, 24.27], [3.26, 4.48, 25.7], [3.29, 1.51, 25.68], [0.11, 3.01, 25.85], [2.22, 0.01, 25.67], [0.91, 0.01, 26.96], [0.65, 2.74, 27.61], [2.57, 1.24, 28.67], [2.75, 4.26, 28.2], [3.85, 5.93, 28.23], [1.02, 2.12, 29.32], [0.94, 5.35, 29.48], [2.63, 0.58, 52.71], [0.51, 1.93, 53.35], [0.51, 3.14, 51.21], [2.63, 4.48, 51.16], [2.63, 0.16, 49.08], [0.51, 1.77, 49.12], [0.5, 3.14, 47.06], [2.62, 4.48, 47.06], [2.62, 0.14, 45.02], [0.5, 1.74, 45.02], [0.5, 3.14, 42.97], [2.62, 4.48, 42.97], [2.62, 0.14, 40.93], [0.5, 1.74, 40.93], [0.5, 3.14, 38.88], [2.62, 4.48, 38.88], [2.62, 0.14, 36.84], [0.5, 1.74, 36.84], [0.5, 3.15, 34.82], [2.62, 4.48, 34.79], [2.62, 0.17, 32.77], [0.49, 1.72, 32.8], [0.67, 3.04, 30.75], [2.7, 4.45, 30.76]], "relaxed_positions_A": [[1.82, 3.0, 7.13], [3.36, 4.6, 7.94], [3.36, 1.41, 7.94], [0.05, 3.0, 7.78], [2.24, 0.0, 7.81], [1.14, 0.0, 9.26], [0.92, 3.0, 9.44], [3.24, 1.52, 10.8], [3.24, 4.49, 10.79], [0.05, 0.01, 10.76], [2.15, 3.0, 10.82], [1.06, 3.0, 12.28], [1.06, 0.0, 12.28], [3.18, 4.5, 13.78], [3.18, 1.5, 13.78], [0.0, 3.0, 13.78], [2.12, 0.0, 13.78], [1.06, 0.0, 15.28], [1.06, 3.0, 15.28], [3.18, 1.5, 16.77], [3.18, 4.5, 16.77], [0.0, 0.0, 16.77], [2.12, 3.0, 16.77], [1.06, 3.0, 18.27], [1.06, 0.0, 18.27], [3.18, 4.5, 19.77], [3.18, 1.5, 19.77], [0.0, 3.0, 19.77], [2.12, 0.0, 19.77], [1.06, 0.0, 21.27], [1.06, 3.0, 21.27], [3.18, 1.5, 22.77], [3.18, 4.5, 22.77], [0.0, 0.0, 22.77], [2.12, 3.0, 22.77], [1.06, 3.0, 24.27], [1.06, 0.0, 24.27], [3.28, 4.46, 25.73], [3.31, 1.51, 25.7], [0.15, 3.01, 25.87], [2.26, -0.0, 25.64], [0.97, -0.01, 26.95], [0.67, 2.75, 27.66], [2.59, 1.25, 28.69], [2.76, 4.3, 28.23], [3.87, 5.97, 28.19], [1.04, 2.09, 29.35], [0.93, 5.37, 29.48], [2.64, 0.56, 52.75], [0.52, 1.92, 53.4], [0.52, 3.12, 51.26], [2.64, 4.46, 51.21], [2.64, 0.14, 49.12], [0.52, 1.75, 49.16], [0.51, 3.12, 47.11], [2.64, 4.46, 47.11], [2.63, 0.13, 45.06], [0.51, 1.72, 45.06], [0.51, 3.12, 43.02], [2.64, 4.46, 43.02], [2.63, 0.13, 40.97], [0.51, 1.72, 40.97], [0.51, 3.12, 38.93], [2.64, 4.46, 38.93], [2.63, 0.13, 36.88], [0.51, 1.72, 36.88], [0.52, 3.13, 34.84], [2.64, 4.47, 34.83], [2.63, 0.15, 32.78], [0.51, 1.71, 32.82], [0.68, 3.04, 30.77], [2.7, 4.44, 30.77]], "largest_force_eV_per_A": 0.014}, "notes_on_the_results": {"warnings": ["Cu₂O's bare levels, and so the dipole, are those of its partly filled plane, and may be far from a real surface's. So may the line-up, where the crystals hardly bond.", "The joined cell has rearranged, moving an atom of O in Cu₂O by 1.5 Å, and another search could end elsewhere.", "The crystals have begun to react or mix, and the values include that. These atoms have lost at least half of their shortest bonds to their own crystal, and are bonded to the other: 1 Cu of Cu₂O (from O to As).", "Alone, the slab of Cu₂O has rearranged, moving an atom of Cu by 1.8 Å. Its bare levels are that slab's, and the work is measured against it."]}, "run_times": ["structure search with the learned potential PET-MAD and D3 (72 atoms): 179 s on 16 vCPUs (AMD EPYC).", "r²SCAN+rVV10 potentials and edges of a bulk crystal in our DFT code, 2 runs (4 to 6 atoms): 4 to 6 s each on 16 vCPUs (AMD EPYC).", "HSE06 band edges of a bulk crystal in our DFT code, 2 runs (4 to 6 atoms): 7 to 9 s each on 16 vCPUs (AMD EPYC).", "r²SCAN+rVV10 relaxation of a slab in our DFT code, 5 runs (24 to 72 atoms): 27 to 300 s each on 16 vCPUs (AMD EPYC).", "r²SCAN+rVV10 single point of a slab in our DFT code, 5 runs (24 to 72 atoms): 18 to 154 s each on 16 vCPUs (AMD EPYC)."]}